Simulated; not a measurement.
{"material": "amorphous Si₆₆Mg₃₄ oxynitride with 8% N", "family": "silicate, aluminate and oxynitride glasses", "design": {"Al": 0, "Mg": 34, "Sr": 0, "La": 0, "Y": 0, "Sc": 0, "Ta": 0, "Ti": 0, "nitrogen": 8}, "nominal_atomic_percent": {"Si": 25.42, "Mg": 13.1, "O": 56.56, "N": 4.92}, "method": "One small cell of this glass, which a learned potential quenched from the melt. r²SCAN in the DFT code relaxed the atoms without spin, in a cell whose volume the potential had set, and HSE06 was run on the result. A gap lies between a cell's highest filled and lowest empty levels at Γ, so tail and defect states count. The formation energy is from the elements' crystals and O₂ and N₂ molecules, with no correction. The quench is many orders of magnitude faster than any real melt's, and the glass has no hydrogen or pores, so a deposited film may be denser or lighter. This composition may crystallise, unmix or lose nitrogen when it is really melted.", "check_against_measurements": "None of these values has been checked against measurements.", "atoms_in_the_cell": {"Mg": 11, "N": 4, "O": 47, "Si": 21}, "shows_crystalline_order": false, "formation_energy_ev_per_atom": -2.747, "r2scan_gap_ev": 3.942, "hse06_gap_ev": 4.885, "relaxation": {"converged": true, "steps": 8, "energy_change_ev": -0.102, "largest_force_left_ev_per_angstrom": 0.047}, "structure_from_the_learned_potential": {"cubic_cell_side_angstrom": 10.302, "positions_angstrom": {"Mg": [[1.518, 0.354, 6.089], [0.605, 8.407, 0.551], [8.732, 1.232, 5.985], [3.838, 8.118, 1.143], [9.995, 7.133, 2.86], [9.447, 6.067, 6.044], [7.173, 3.521, 7.102], [9.061, 0.796, 9.169], [3.406, 1.986, 4.665], [0.088, 4.32, 3.5], [7.605, 8.743, 0.175]], "N": [[9.321, 9.604, 6.638], [9.89, 7.021, 7.851], [6.14, 5.935, 4.178], [5.275, 1.189, 3.862]], "O": [[4.882, 8.028, 5.523], [5.628, 5.279, 9.417], [3.579, 6.609, 2.342], [3.382, 5.764, 8.078], [1.529, 8.941, 2.226], [9.879, 4.284, 5.397], [0.332, 3.674, 1.549], [9.656, 9.191, 9.418], [1.716, 4.772, 9.849], [6.946, 0.171, 2.046], [9.42, 4.828, 9.68], [4.878, 3.507, 4.667], [7.857, 1.683, 7.781], [3.368, 3.21, 8.633], [3.757, 8.909, 7.661], [7.15, 0.077, 9.557], [3.052, 0.621, 9.074], [9.409, 1.304, 2.181], [0.289, 6.459, 1.045], [6.689, 5.488, 1.484], [1.418, 4.183, 7.208], [3.963, 9.968, 2.119], [9.808, 7.655, 4.749], [5.819, 8.623, 3.243], [8.733, 5.503, 3.15], [2.328, 0.291, 4.236], [8.635, 10.128, 4.173], [7.24, 2.471, 5.431], [1.207, 5.94, 3.553], [5.333, 1.737, 8.235], [6.896, 3.505, 3.081], [6.17, 9.828, 7.132], [1.795, 3.253, 4.609], [3.519, 5.713, 4.909], [3.169, 1.447, 6.596], [8.077, 5.185, 7.472], [5.42, 4.881, 6.71], [0.263, 1.876, 6.287], [7.4, 8.058, 5.305], [5.692, 7.739, 0.438], [7.791, 6.805, 9.72], [5.683, 7.246, 7.801], [8.971, 8.876, 1.803], [1.747, 1.316, 1.872], [2.461, 8.489, 10.004], [0.092, 1.743, 10.062], [1.319, 9.34, 7.723]], "Si": [[8.837, 8.831, 5.244], [2.413, 4.485, 8.433], [6.371, 6.314, 0.158], [8.83, 5.989, 8.665], [6.586, 0.702, 8.199], [10.04, 8.69, 7.881], [4.991, 5.803, 8.023], [2.65, 9.389, 8.704], [0.822, 3.361, 5.909], [2.756, 6.106, 3.549], [8.517, 10.274, 2.522], [6.194, 2.533, 4.204], [5.493, 10.201, 2.861], [7.187, 5.116, 2.979], [2.324, 10.26, 2.654], [0.362, 4.978, 0.407], [4.999, 5.056, 5.11], [3.698, 1.746, 8.076], [6.077, 7.644, 4.485], [0.352, 1.966, 1.288], [5.164, 8.561, 7.022]]}}, "structure_relaxed_by_dft": {"cubic_cell_side_angstrom": 10.302, "positions_angstrom": {"Mg": [[1.487, 0.347, 6.069], [0.647, 8.367, 0.532], [8.706, 1.219, 5.968], [3.852, 8.149, 1.123], [9.959, 7.119, 2.858], [9.421, 6.066, 6.006], [7.211, 3.517, 7.086], [9.088, 0.811, 9.121], [3.393, 1.979, 4.698], [0.136, 4.301, 3.53], [7.669, 8.74, 0.149]], "N": [[9.284, 9.6, 6.663], [9.886, 7.004, 7.832], [6.125, 5.94, 4.163], [5.272, 1.198, 3.891]], "O": [[4.904, 8.021, 5.513], [5.644, 5.284, 9.425], [3.599, 6.733, 2.424], [3.369, 5.732, 8.118], [1.543, 8.981, 2.179], [9.886, 4.278, 5.416], [0.303, 3.671, 1.562], [9.669, 9.185, 9.425], [1.701, 4.77, 9.876], [6.958, 0.219, 2.057], [9.412, 4.8, 9.657], [4.871, 3.527, 4.683], [7.829, 1.683, 7.763], [3.37, 3.184, 8.699], [3.741, 8.959, 7.594], [7.185, 0.059, 9.533], [3.011, 0.593, 9.099], [9.443, 1.251, 2.158], [0.261, 6.436, 1.054], [6.724, 5.534, 1.488], [1.425, 4.126, 7.237], [3.99, 9.983, 2.109], [9.862, 7.686, 4.742], [5.855, 8.656, 3.244], [8.73, 5.499, 3.198], [2.328, 0.296, 4.224], [8.632, 10.126, 4.183], [7.246, 2.499, 5.405], [1.218, 5.947, 3.553], [5.302, 1.676, 8.229], [6.876, 3.517, 3.066], [6.197, 9.799, 7.129], [1.776, 3.234, 4.619], [3.492, 5.707, 4.924], [3.118, 1.467, 6.621], [8.069, 5.186, 7.46], [5.403, 4.909, 6.715], [0.23, 1.864, 6.285], [7.446, 8.006, 5.28], [5.71, 7.756, 0.429], [7.805, 6.811, 9.701], [5.629, 7.265, 7.848], [8.944, 8.84, 1.821], [1.765, 1.358, 1.87], [2.486, 8.44, 9.96], [0.109, 1.762, 10.039], [1.301, 9.34, 7.707]], "Si": [[8.862, 8.829, 5.247], [2.401, 4.448, 8.467], [6.393, 6.331, 0.147], [8.834, 5.974, 8.649], [6.582, 0.685, 8.197], [10.031, 8.671, 7.888], [4.975, 5.806, 8.044], [2.635, 9.37, 8.679], [0.813, 3.344, 5.925], [2.75, 6.169, 3.576], [8.521, 10.253, 2.526], [6.176, 2.556, 4.198], [5.506, 10.236, 2.861], [7.185, 5.117, 2.979], [2.333, 10.294, 2.638], [0.329, 4.959, 0.408], [4.986, 5.079, 5.112], [3.664, 1.716, 8.109], [6.099, 7.653, 4.47], [0.363, 1.962, 1.269], [5.161, 8.567, 7.015]]}}, "run_times": ["a learned potential's quench at 7 K/ps in LAMMPS, 4 melts to a run, 4 runs (400 to 402 atoms): 3,462 to 3,530 s each on 4 vCPUs (AMD EPYC).", "a learned potential's quench of 6 small cells in LAMMPS (78 atoms): 191 s on 4 vCPUs (Intel Xeon).", "r²SCAN relaxation, 6 runs (78 to 83 atoms): 19 to 32 s each on 16 vCPUs (AMD EPYC).", "r²SCAN single point, 6 runs (78 to 83 atoms): 5 to 8 s each on 16 vCPUs (AMD EPYC).", "HSE06 single point, 6 runs (78 to 83 atoms): 12 to 26 s each on 16 vCPUs (AMD EPYC)."]}